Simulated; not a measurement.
{"formula": "Sr7Ir4O19", "space_group": "P-1", "property": "pair of antisites", "of": {"defect": "Ir and Sr on each other's sites", "charge": 0}, "method": {"name": "r²SCAN supercell, relaxed in a fixed cell", "program": "dft", "known_error": "It wasn't checked against measurement; in our tests larger cells changed it by up to 0.52 eV, and may change it by more where the two atoms aren't neighbours or leave their sites."}, "notes": ["Only the neutral defect was calculated, though in a crystal with a gap a charged one may cost less.", "An element's sites are numbered in the order in which the structure lists them.", "The values leave out spin–orbit coupling.", "The remaining notes are on the crystal's structure and ground state.", "With spin–orbit coupling a gap in r²SCAN is usually too narrow, so it needn't be nearer the real one than the gap without.", "The magnetic orders were compared without spin–orbit coupling, which is strong on Ir, and can change which is lowest.", "r²SCAN can choose the wrong magnetic order, or give one to a crystal that really has none."], "caution": "The crystal's structure or ground state is in some doubt; see the notes after the results.", "structure": {"cell": {"a": 5.528, "b": 7.363, "c": 10.489, "alpha": 97.71, "beta": 90.8, "gamma": 111.53}, "sites": [["Sr", "1a", 0, 0, 0], ["Sr", "2i", 0.087, 0.1628, 0.6634], ["Sr", "2i", 0.2887, 0.5845, 0.9095], ["Sr", "2i", 0.3593, 0.7116, 0.5433], ["Ir", "2i", 0.1695, 0.3376, 0.2801], ["Ir", "2i", 0.4698, 0.9328, 0.179], ["O", "1d", 0.5, 0, 0], ["O", "2i", 0.0072, 0.4964, 0.663], ["O", "2i", 0.1179, 0.2138, 0.4369], ["O", "2i", 0.1248, 0.7696, 0.1323], ["O", "2i", 0.1607, 0.8851, 0.7872], ["O", "2i", 0.1849, 0.397, 0.1108], ["O", "2i", 0.3755, 0.1695, 0.2162], ["O", "2i", 0.3975, 0.2619, 0.8739], ["O", "2i", 0.4524, 0.9084, 0.3546], ["O", "2i", 0.4909, 0.5245, 0.3465]], "relaxed_in": "r²SCAN", "starting_structure": "a guess, made by putting other elements into another crystal's structure, and relaxing or resizing it with learned potentials"}, "values": {"energy_to_exchange_two_nearby_atoms_eV": null}, "ground_state": {"method": "r²SCAN", "program": "dft", "energy_above_hull_meV_per_atom": 0, "magnetic_order": "antiferromagnetic"}, "notes_on_the_results": {"notes": ["Its energy isn't settled. Of the 60 atoms over 5.0 Å away, it moves 1 by more than the 0.5 Å that is allowed. The largest such move is O's 0.70 Å, so the supercell may be too small for it, or the crystal unstable. In a supercell of 120 atoms that repeats every 11.1 Å, the calculation gave 4.53 eV for the exchange of Ir2–Sr2 (3.40 Å). The swap is set against the supercell relaxed without it, which lies 0.04 eV under the undistorted crystal. A lone swap's energy in this crystal may be very different, so nothing here counts as a value. A learned potential (PET-OMat) finds the crystal itself ready to distort, as DFT does, so DFT started from the undistorted crystal. Other minima weren't looked for, and one may be lower.", "The remaining notes are on the crystal's structure and ground state.", "The crystal's relaxation began in space group C2/m with 30 atoms in the primitive cell, and didn't keep that symmetry.", "The ground state's band edges weren't searched for again with spin–orbit coupling, so its gap with that may be too wide.", "Without a U, the gap in r²SCAN of a compound with moments on an open d shell can be several times too narrow."]}, "run_times": {"this_property": ["The learned potential PET-OMat, relaxations of a supercell with an antisite pair (120 atoms, 14 defect positions): 3.3 min on 16 vCPUs (AMD EPYC).", "r²SCAN relaxation in a fixed cell, 18 runs (120 atoms, 8 k-points, spin-polarised): from 3.3 min (8 steps) to 13 min (26 steps) on 16 vCPUs, summing to 2.5 h.", "r²SCAN single point, 26 runs (spin-polarised): from 21 s (60 atoms, 16 k-points) to 8.0 min (120 atoms, 32 k-points) on 16 vCPUs (AMD EPYC), summing to 68 min.", "Together these used 59 vCPU-hours.", "Its runs, timed or not, include those on the perfect crystal."]}}